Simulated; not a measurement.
{"formula": "Ra3Sc4O9", "space_group": "R-3m", "property": "Bader charges", "method": {"name": "r²SCAN, with Bader's analysis of the density", "program": "our DFT code", "known_error": "In our tests on over 100 crystals, our DFT code's and VASP's mean charges of an element differed by 0.01 e in the median, and by about 0.3 e at most, in perchlorates, where our DFT code's match a calculation with all the electrons."}, "notes": ["A Bader charge is not an oxidation state: in a salt it's usually smaller, and in an alloy it also counts how the atoms share the space.", "Our own script averages the atoms' charges, and gives any maximum of the density on a bond between two like atoms of a non-metal or metalloid to those atoms.", "The values leave out spin–orbit coupling.", "The remaining notes are on the crystal's structure and ground state.", "Nearly all the compounds of Ra from which the hull is built are copies of like elements' compounds, so a missing competing phase is likelier than usual.", "The gap in r²SCAN is typically 20 to 30% too narrow, by our tests."], "structure": {"cell": {"a": 5.859, "c": 23.972}, "sites": [["Ra", "3a", 0, 0, 0], ["Ra", "6c", 0, 0, 0.4231], ["Sc", "6c", 0, 0, 0.1578], ["Sc", "6c", 0, 0, 0.2822], ["O", "9e", 0.5, 0, 0], ["O", "18h", 0.1605, 0.8395, 0.7774]], "relaxed_in": "r²SCAN", "starting_structure": "a guess, made by putting other elements into another crystal's structure, with its cell estimated from like compounds, by learned potentials and a fit to DFT's volumes"}, "values": {"mean_charges_e": {"Ra": 1.56, "Sc": 2.05, "O": -1.43}, "mean_basin_volumes_Å3": {"Ra": 25.6, "Sc": 8.7, "O": 14.0}}, "ground_state": {"method": "r²SCAN", "program": "our DFT code", "energy_above_hull_meV_per_atom": 0, "magnetic_order": "none"}, "run_times": {"this_property": ["Our DFT code, r²SCAN single point with Bader charges (16 atoms, 196 k-points): 37 s on 4 vCPUs (Intel Xeon)."]}}